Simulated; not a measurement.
{"property": "binding of a point defect to a dislocation", "host": "Zr", "host_structure": "hcp", "dislocation": "prismatic ⟨a⟩ edge dislocation", "burgers_vector": "1/3⟨11-20⟩, 3.18 Å long", "line": "[0001]", "glide_plane": "{1-100}", "defect": "interstitial S", "series": ["Interstitials at the prismatic ⟨a⟩ edge dislocation in Zr, by defect", "Interstitial S at the dislocations of Zr, by dislocation", "Interstitial S at the prismatic ⟨a⟩ edge dislocation in hcp elements, by host"], "definition": "The defect's energy in the perfect crystal less that at its best place found at the core, each over the same cell without it, so that a positive value means attraction. The defect is defined by the atoms added and removed, and may take any shape.", "cell": "A periodic cell of 648 atoms, 10.2 Å long along the line, has two straight dislocations of opposite sign. Each lies 25 Å from the nearest other, and the cell was strained to cancel its mean normal stresses across the line, which leaves shear stresses of up to 0.1 GPa. Like dislocations repeat every 43 Å on a glide plane, which makes a split or spread core narrower than a lone one. One dislocation takes the defect.", "method": "Plane-wave PAW DFT in our DFT code, at 0 K, with no vibrations or spin–orbit coupling. Every run has a cutoff of 330 eV (the middle of its fade, and below the program's default for many elements) and Gaussian smearing of 0.25 eV. PBEsol relaxed the structures, at its own lattice. The values in r²SCAN and RPBE are single points on those, scaled to each one's own volume. Each supercell's energy follows our DFT code's search for lower electronic states, magnetic ones included. The reference is a perfect supercell of 256 atoms with the same length along the line. Forces are under 0.02 eV/Å, with the atoms over 13 Å across the line from the defect held, on a 1×1×2 k-mesh that is shifted by a quarter step. Half-shifted meshes of 2×2×6 and 3×3×6 in the two cells, run from the same moments with no new search, change PBEsol's binding by +0.00 eV, which is added to each method's value. They also decide between places within 0.08 eV.", "search": "At the core the learned potential PET-MAD made 72 relaxations, from unlike hollows and other places and from random leaps. DFT relaxed 4 structures: the lowest of those. The perfect crystal was searched likewise, with 1 in DFT.", "known_errors": "This kind of calculation narrowly missed its check against measurements. r²SCAN gave 9 of 13 bindings within a factor of 1.5 (median error 18%), while H in Al, N in Fe, O in Ta and Ag in Al were 36 to 70% too weak. Differences between like cases had 13 of 16 signs right, but a median error of 53%, where 50% was allowed. That covers only the hosts Al, Fe, Ni, Cu, Ag, Ta and W. In a test with embedded-atom potentials, this cell bound a vacancy 27% more strongly in Mg and 57% more strongly in Zr than a cell over twice as wide. In 5 DFT repeats, a line at least half as long again changed the binding by 0.015 eV (3%) on average. In 11 random cases, a search twice as wide and from another seed changed none by over 0.03 eV (3%). On nine bindings in Al, Cu, Mo and W, eight of them in smaller cells, r²SCAN in VASP differed by 0.012 eV (2%) on average, and by at most 0.035 eV (9%). On 27 in Al, Nb and Ta it differed by 0.029 eV (4%) on average, and most for Fe, whose moments differed too: by 0.12 eV (14%) in Ta, and by 0.23 eV in Nb, where our DFT code found no binding. In 58 tests of r²SCAN, PBEsol and RPBE on small cells, these settings gave forces within 0.5% of those at 600 eV with the default cores.", "binding_energy_eV": {"PBEsol": 0.65, "r²SCAN": 0.26, "RPBE": 0.39}, "agreement": "All find attraction. They span 0.39 eV, or 90% of their mean size.", "by_place": {"about": "PBEsol's binding at each unlike place that it relaxed, on the relaxations' mesh, plus the finer meshes' change of the best place's binding. So the other rows can be 0.1 eV off.", "columns": ["x from the core's middle (Å)", "y", "the clean site's volume (% over the crystal's)", "nearest atoms", "binding (eV)"], "rows": [[1.0, 1.9, 3.7, "7 Zr at 2.51–2.64 Å", 0.65], [-2.3, 3.3, 3.5, "6 Zr at 2.44–2.49 Å", 0.47], [-0.6, 0.1, 1.7, "6 Zr at 2.43–2.56 Å", 0.3], [-4.4, 0.7, 2.5, "6 Zr at 2.41–2.55 Å", 0.14]]}, "structures_in_PBEsol": {"about": "Of the main states. Atoms are given in Å from the guest, with z along the line, and at the core y normal to {1-100}. The crystal's nearest neighbours are 3.17 Å apart. An interstitial's clean site is the six nearest atoms of the clean cell. A Löwdin charge depends on its basis, and suits only a comparison of the two places.", "clean_core": {"atoms_unlike_the_crystal's_by_common_neighbour_analysis_in_5.12_ang_of_line": {"other": 16}}, "at_the_core": {"ang_from_the_core's_middle": 2.2, "side": "away from the extra half-plane (stretched)", "clean_site's_Voronoi_volume_percent_over_the_crystal's": 3.7, "nearest_atoms": "7 Zr at 2.51–2.64 Å", "host_atoms_that_moved_over_0.3_bonds": 0, "Lowdin_charge_e": 0.05, "moment_added_to_the_cell_muB": 0.0, "atoms": ["S 0.00 0.00 0.00", "Zr 0.03 -0.26 -2.49", "Zr 0.03 -0.26 2.49", "Zr -2.41 0.72 0.00", "Zr 2.43 0.69 0.00", "Zr 1.45 -2.16 0.00", "Zr -1.53 -2.13 0.00", "Zr 0.02 2.64 0.00", "Zr -1.69 2.45 2.59", "Zr -1.69 2.46 -2.59", "Zr 1.75 2.47 2.59", "Zr 1.75 2.47 -2.59", "Zr -0.06 -3.35 -2.58", "Zr -0.06 -3.35 2.58", "Zr -3.36 -0.46 2.61", "Zr -3.36 -0.46 -2.62", "Zr 3.43 -0.40 2.63", "Zr 3.43 -0.40 -2.63"]}, "in_the_perfect_crystal": {"nearest_atoms": "6 Zr at 2.44 Å", "host_atoms_that_moved_over_0.3_bonds": 0, "Lowdin_charge_e": 0.11, "moment_added_to_the_cell_muB": 0.0, "atoms": ["S 0.00 0.00 0.00", "Zr -1.70 -0.98 -1.45", "Zr 1.71 0.98 1.44", "Zr 0.00 -1.98 1.44", "Zr -1.71 0.99 1.44", "Zr 0.00 1.98 -1.44", "Zr 1.71 -0.99 -1.44", "Zr -3.21 -1.85 1.26", "Zr -3.21 1.85 -1.27", "Zr 0.00 3.71 1.27", "Zr 0.00 -3.71 -1.27", "Zr 3.21 1.85 -1.26", "Zr 3.21 -1.85 1.27", "Zr -1.62 -0.94 3.85", "Zr 1.62 0.94 -3.85", "Zr -1.62 0.94 -3.85", "Zr 1.62 -0.94 3.85", "Zr 0.00 1.87 3.85", "Zr 0.00 -1.87 -3.85"]}}, "run_times": ["PBEsol relaxation of the host alone in the dipole's cell, with a search for lower electronic states, in our DFT code (648 atoms): 279 s on one H100.", "a search of a defect's sites and shapes, with the learned potential PET-MAD, 2 runs (256 to 648 atoms): 198 to 263 s each on 16 vCPUs (AMD EPYC).", "PBEsol relaxation of the defect in the dipole's cell, with a search for lower electronic states, in our DFT code, 4 runs (649 atoms): 197 to 248 s each on one H100.", "PBEsol single point of the host alone in the dipole's cell, on a finer mesh, in our DFT code (648 atoms): 116 s on one H100.", "PBEsol single point of the defect in the dipole's cell, on a finer mesh, in our DFT code (649 atoms): 139 s on one H100.", "r²SCAN single point of the defect in the dipole's cell, with a search for lower electronic states, in our DFT code (649 atoms): 421 s on one H100.", "r²SCAN single point of the host alone in the dipole's cell, with a search for lower electronic states, in our DFT code (648 atoms): 447 s on one H100.", "RPBE single point of the defect in the dipole's cell, with a search for lower electronic states, in our DFT code (649 atoms): 197 s on one H100.", "RPBE single point of the host alone in the dipole's cell, with a search for lower electronic states, in our DFT code (648 atoms): 210 s on one H100.", "PBEsol relaxation of the host alone in the perfect supercell, with a search for lower electronic states, in our DFT code (256 atoms): 39 s on one H100.", "PBEsol relaxation of the defect in the perfect supercell, with a search for lower electronic states, in our DFT code (257 atoms): 42 s on one H100.", "PBEsol single point of the host alone in the perfect supercell, on a finer mesh, in our DFT code (256 atoms): 26 s on one H100.", "PBEsol single point of the defect in the perfect supercell, on a finer mesh, in our DFT code (257 atoms): 33 s on one H100.", "r²SCAN single point of the defect in the perfect supercell, with a search for lower electronic states, in our DFT code (257 atoms): 64 s on one H100.", "r²SCAN single point of the host alone in the perfect supercell, with a search for lower electronic states, in our DFT code (256 atoms): 64 s on one H100.", "RPBE single point of the defect in the perfect supercell, with a search for lower electronic states, in our DFT code (257 atoms): 40 s on one H100.", "RPBE single point of the host alone in the perfect supercell, with a search for lower electronic states, in our DFT code (256 atoms): 40 s on one H100."]}